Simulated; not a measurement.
{"property": "cleavage with guests", "host": "Cu", "host_structure": "fcc", "plane": "(1 1 1)", "guest": "Bi on Cu sites", "coverage": "6.03 per nm², which is 1 in 3 of the plane's own cells", "series": ["The cleavage of fcc Cu on (1 1 1), with guests on Cu sites, 1 in 3 cells", "The cleavage of fcc Cu on (1 1 1), with Bi on Cu sites"], "definition": "The guests lie in an ordered sheet at the cut. The work of separation is the energy to part the crystal at a cut, per unit area, and so is the sum of the two new faces' energies. The rigid one moves the two sides apart with no atom relaxed, and the traction is its slope with the opening. The relaxed work's change for each guest is the guest's energy on the new face less that in the crystal, which is the segregation energy in Rice and Wang's theory of embrittlement. A negative one weakens the crystal. The number of guests is fixed, as in a fast fracture, and every cell is neutral. The relaxed work takes them from their lowest form in the crystal to their lowest on a face, and the rigid one parts the crystal as it has relaxed around them. The rigid values are those of one cut. The cut one layer further along, or one that leaves the guests on the other half, can be weaker. Other defects of the same atoms in the crystal, such as an interstitial guest beside a vacancy, weren't searched, and may be lower. The z axis is the plane's normal, so a slab's upper face is (1 1 1).", "method": "r²SCAN in VASP 6.6.1 (a patched build), on 21 sites that are 14.4 Å thick, in a cell of 4.38 × 4.38 Å at 60°, with about 12.5 Å of vacuum once they're apart. The learned potential PET-MAD ranked the plane's cuts, of which r²SCAN's lowest was taken, and searched the clean faces for a reconstruction in this cell. It then relaxed the guest from the faces' outermost Cu sites, and from each sort of Cu site in the crystal, in 22 relaxations. r²SCAN relaxed the lowest forms, and every value and structure here is DFT's. In the crystal the plane's lattice and the cell's lean were held, and its height relaxed on the coarser mesh, so the traction at no opening isn't quite zero. The guest was given no moment of its own in its relaxations. Proposed forms in which a layer peels off, or a whole dense plane of a clean face slides onto other sites, were left out, since in a metastable crystal they begin another phase. The slab's middle, with 3 of its atoms, was held as in the crystal. The rest was relaxed on 48 k-points, and the energy is on 144 k-points, with Methfessel–Paxton smearing of 0.3 eV and, where its faces differ, a dipole correction. A relaxation had that only if the slab has a gap and its two vacuum levels differ by over 1 eV. The closed cell has the same points in the plane, and its cut was opened by lengthening its third vector, with fewer points along that as it opens, which can move the curve's tail by up to 3% of the work. All values are from plane waves to 600 eV and the PAW datasets Cu_GW and Bi_d_GW. Stresses were corrected for the basis's Pulay stress. The clean cells were run without spin. PBEsol, RPBE and r²SCAN+rVV10 repeated the key energies, and the traction at r²SCAN's peak, as single points on its structures, strained to their own lattices, but for r²SCAN+rVV10, which is on r²SCAN's. The other functionals had the starting moments of r²SCAN's magnetic states, and tried no others. Bader's charges are from critic2. Neighbours are listed out to 3.08 Å, or to 1.22 times the nearest one's distance if that is more, and gaps are those on the k-mesh. There is no spin–orbit coupling, zero-point motion or temperature.", "known_errors": "On the cases calculated so far, the main method missed its check against published measurements, most of them taken from abstracts or at second hand: against solutes' measured enthalpies of segregation to elements' surfaces, the sign was right in 63 of 69. The size was off by 85% (0.33 eV) at the median of 30, and typically 1.7 times the measured one, and the order was right in 87% of the pairs whose measurements differ by over 30%. In a few tests, a finer k-mesh, a thicker slab or single points in a second code, our DFT code, moved a guest's change in the relaxed work by about 0.01 eV, or under 1% of its cell's work. A harder search of 9 random cases moved none by over 0.01 eV. Those forms are included, but a face, or a guest on a site, may have a lower one too. The changes in the rigid work and the traction depend far more on the guest's form, and on how it lies to the cut: with N in AlN, two equally low forms give the first as 0.0 and −1.0 eV. ", "doubts": ["Some of these results are doubtful; see the notes after them."], "change_in_the_relaxed_work_eV_per_guest": {"r2SCAN": -2.22, "PBEsol": -2.24, "RPBE": -1.79, "r2SCAN+rVV10": -2.37}, "agreement_on_that_change": "The methods agree on the sign. They span 0.58 eV, or 27% of their mean size.", "change_in_the_relaxed_work_percent": {"r2SCAN": -68.0, "PBEsol": -66.0, "RPBE": -73.6, "r2SCAN+rVV10": -61.5}, "change_in_the_rigid_work_eV_per_guest": {"r2SCAN": -2.18, "PBEsol": -2.18, "RPBE": -1.74, "r2SCAN+rVV10": -2.33}, "change_in_the_peak_traction_percent": {"r2SCAN": -71.1, "PBEsol": -68.3, "RPBE": -72.4, "r2SCAN+rVV10": -68.0}, "agreement_on_the_traction's_change": "The methods agree on the sign. They span 4.4 percentage points, or 6% of their mean size.", "relaxed_work_of_separation_J_per_m2": {"with_guests": {"r2SCAN": 1.005, "PBEsol": 1.118, "RPBE": 0.588, "r2SCAN+rVV10": 1.436}, "clean": {"r2SCAN": 3.15, "PBEsol": 3.29, "RPBE": 2.23, "r2SCAN+rVV10": 3.73}}, "peak_traction_GPa": {"with_guests": {"r2SCAN": 6.38, "PBEsol": 7.52, "RPBE": 4.78, "r2SCAN+rVV10": 7.69}, "clean": {"r2SCAN": 22.1, "PBEsol": 23.7, "RPBE": 17.3, "r2SCAN+rVV10": 24.0}}, "cut": {"bonds_broken_in_the_cell": "9 Cu–Cu of 2.53 Å", "outermost_atoms": "3 Cu on both faces", "gap_between_its_atomic_planes_ang": 2.06}, "perfect_crystal_r2SCAN": {"space_group": "Fm-3m (225)", "conventional_cell_to_which_the_indices_refer": {"a_ang": 3.573}, "atoms": [{"element": "Cu", "neighbours_ang": "12 Cu at 2.527", "bader_charge_e": 0.0}]}, "guest_in_the_crystal_r2SCAN": {"distance_from_the_cut's_middle_ang": 0.61, "neighbours_ang": "6 Cu at 2.805, 2 Cu at 2.837, 1 Cu at 2.852", "bader_charge_e": 0.11, "expansion_along_the_normal_on_the_coarser_mesh_ang": 1.5, "starts_on_the_coarser_mesh": [{"start": "one of the search's", "energy_eV": 0.74, "distance_from_the_cut's_middle_ang": 1.19, "neighbours_ang": "6 Cu at 2.527, 6 Cu at 2.816"}, {"start": "one of the search's", "ended": "as the one given"}], "structure": {"cell_ang": [[3.79, -2.188, 0.0], [3.79, 2.188, 0.0], [-1.263, 0.729, 15.941]], "atoms_ang": ["Cu 1.252 0.724 1.777", "Cu 2.520 1.460 3.821", "Cu 3.784 2.186 5.879", "Cu 5.049 2.917 7.925", "Cu 6.307 3.651 9.978", "Cu 7.578 4.386 12.031", "Cu 3.791 0.722 1.776", "Cu 5.041 1.449 3.821", "Cu 6.310 2.185 5.861", "Cu 7.572 2.916 7.927", "Cu 8.836 3.654 9.978", "Cu 10.098 4.386 12.027", "Cu 11.362 5.120 14.062", "Cu 6.314 0.715 1.772", "Cu 7.581 1.448 3.821", "Cu 8.836 2.184 5.879", "Cu 10.101 2.921 7.927", "Cu 11.369 3.648 9.980", "Cu 12.628 4.379 12.033", "Cu 13.889 5.121 14.062", "Bi 8.835 5.121 15.280"]}}, "guest_on_a_face_r2SCAN": {"face": "upper", "height_over_the_host's_outermost_atom_ang": 1.09, "neighbours_ang": "6 Cu at 2.752", "bader_charge_e": 0.11, "work_function_eV": {"upper_face": 3.98, "lower_face": 4.85}, "starts_on_the_coarser_mesh": [{"start": "one of the search's", "ended": "as the one given"}], "structure": {"cell_ang": [[3.79, -2.188, 0.0], [3.79, 2.188, 0.0], [0.0, 0.0, 24.9]], "atoms_ang": ["Cu 1.266 0.729 6.300", "Cu 2.528 1.458 8.335", "Cu 3.795 2.189 10.385", "Cu 5.056 2.917 12.439", "Cu 6.321 3.647 14.494", "Cu 7.601 4.386 16.543", "Cu 3.792 0.729 6.292", "Cu 5.056 1.459 8.335", "Cu 6.316 2.189 10.385", "Cu 7.582 2.917 12.439", "Cu 8.846 3.644 14.494", "Cu 10.091 4.386 16.543", "Cu 11.372 5.105 18.554", "Cu 6.319 0.729 6.292", "Cu 7.583 1.458 8.335", "Cu 8.846 2.184 10.385", "Cu 10.109 2.917 12.439", "Cu 11.371 3.647 14.494", "Cu 12.636 4.355 16.543", "Cu 13.899 5.105 18.554", "Bi 8.846 5.105 19.645"]}}, "clean_slab_r2SCAN": {"work_function_eV": 4.85, "largest_move_from_the_crystal's_sites_ang": 0.03}, "rigid_opening_with_guests_r2SCAN": {"columns": ["opening_ang", "energy_J_per_m2", "traction_GPa"], "rows": ["0 | 0.0 | -0.4", "0.25 | 0.075 | 4.94", "0.45 | 0.19 | 6.19", "0.59 | 0.279 | 6.38", "0.65 | 0.317 | 6.33", "0.9 | 0.468 | 5.75", "1.4 | 0.702 | 3.67", "2.2 | 0.913 | 1.66", "apart | 1.049 | –"]}, "rigid_opening_clean_r2SCAN": {"columns": ["opening_ang", "energy_J_per_m2", "traction_GPa"], "rows": ["0 | 0.0 | -0.07", "0.25 | 0.282 | 18.6", "0.45 | 0.702 | 22.1", "0.65 | 1.141 | 21.2", "0.9 | 1.628 | 17.7", "1.4 | 2.323 | 10.6", "2.2 | 2.871 | 4.16", "apart | 3.151 | –"]}, "notes_on_the_results": {"doubts": ["The guests by themselves part the crystal by 1.5 Å, so the work is only what is left of it. A work under about 0.02 J/m², or a traction under about 0.5 GPa, is within its error of zero."]}, "run_times": ["r²SCAN relaxation of the crystal, in VASP (1 atoms): 227 s on 16 vCPUs (AMD EPYC).", "a search of cuts and their faces on the learned potential PET-MAD (7 atoms): 66 s on 16 vCPUs (Intel Xeon).", "r²SCAN relaxation of a slab, in VASP (7 atoms): 104 s on 16 vCPUs (AMD EPYC).", "r²SCAN relaxation of a slab, from a shake, in VASP (7 atoms): 236 s on 16 vCPUs (AMD EPYC).", "a search of faces in a wider cell on the learned potential PET-MAD (21 atoms): 143 s on 16 vCPUs (Intel Xeon).", "r²SCAN relaxation of a slab, in VASP, 2 runs (21 atoms): 180 to 265 s each on 32 vCPUs (AMD EPYC).", "r²SCAN relaxation of a slab, from a shake, in VASP (21 atoms): 922 s on 32 vCPUs (AMD EPYC).", "a search of a guest's sites on the learned potential PET-MAD (21 atoms): 154 s on 16 vCPUs (AMD EPYC).", "r²SCAN single point of the closed cell, in VASP, 3 runs (21 atoms): 164 to 1,526 s each on 32 vCPUs (AMD EPYC).", "r²SCAN single point of a slab, in VASP, 4 runs (21 atoms): 316 to 1,309 s each on 32 vCPUs (AMD EPYC).", "r²SCAN single point of a partly opened cut, in VASP, 13 runs (21 atoms): 318 to 1,666 s each on 32 vCPUs (AMD EPYC, Intel Xeon).", "PBEsol relaxation of the crystal, in VASP (1 atoms): 38 s on 16 vCPUs (AMD EPYC).", "PBEsol single point of the closed cell, in VASP, 2 runs (21 atoms): 495 to 982 s each on 32 vCPUs (AMD EPYC).", "PBEsol single point of a slab, in VASP, 4 runs (21 atoms): 108 to 871 s each on 32 vCPUs (AMD EPYC, Intel Xeon).", "PBEsol single point of a partly opened cut, in VASP, 2 runs (21 atoms): 450 to 928 s each on 32 vCPUs (AMD EPYC).", "RPBE relaxation of the crystal, in VASP (1 atoms): 43 s on 16 vCPUs (AMD EPYC).", "RPBE single point of the closed cell, in VASP, 2 runs (21 atoms): 544 to 2,550 s each on 32 vCPUs (AMD EPYC).", "RPBE single point of a slab, in VASP, 4 runs (21 atoms): 114 to 954 s each on 32 vCPUs (AMD EPYC).", "RPBE single point of a partly opened cut, in VASP, 2 runs (21 atoms): 272 to 807 s each on 32 vCPUs (Intel Xeon).", "r²SCAN+rVV10 single point of the closed cell, in VASP, 2 runs (21 atoms): 555 to 1,253 s each on 32 vCPUs (AMD EPYC, Intel Xeon).", "r²SCAN+rVV10 single point of a slab, in VASP, 4 runs (21 atoms): 225 to 1,216 s each on 32 vCPUs (AMD EPYC, Intel Xeon).", "r²SCAN+rVV10 single point of a partly opened cut, in VASP, 2 runs (21 atoms): 608 to 1,245 s each on 32 vCPUs (AMD EPYC).", "r²SCAN relaxation of the crystal with its guest, in VASP, 2 runs (21 atoms): 570 to 1,000 s each on 32 vCPUs (AMD EPYC)."]}